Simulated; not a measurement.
{"formula": "Na4IrO5", "space_group": "P-1", "property": "orbital make-up of the electronic states", "method": {"name": "r²SCAN, with Löwdin's projections of the states", "program": "our DFT code", "known_error": "In our tests on 61 crystals, our DFT code and VASP agreed within 0.05 eV on a centre and 1 point on a share nine times in ten, but another choice of orbitals often changes a share by 10 to 60% of itself, and typically moves a centre by 0.1 eV, or by 0.3 for an early metal's d and 0.7 for a metal's p."}, "notes": ["Our DFT code projects the states on free atoms' orbitals, made orthogonal by Löwdin's method, and our own script averages over energy, so counts and shares are approximate.", "A shell's centre is the mean energy of the middle 80% of its filled states, over all its element's atoms, and its marks are the means around their 10% and 90% points. Its count includes its share of the bonds, so a formally empty shell has one too.", "What a shell has below the lowest energy that is counted, as in the 2s bands of N, O and F, is left out, so its count can be short.", "Energies are from the valence-band top, and states are counted down to −12 eV. A shell may have gaps between its marks, so its centre is a mean and needn't be a level. Weight in a distant band can pull a mark far out, and the centre too.", "The shares of the highest filled and the lowest empty state are means over any states that are degenerate with them. Those within 0.3 eV can differ, since a flatter band nearby can outweigh that state.", "The rest of the states lies in shells that aren't named, such as most elements' outer s, or in no orbital, as between the atoms. Most metals' empty p shells aren't projected on, so their neighbours' counts and shares take in part of that weight.", "These states are calculated without spin–orbit coupling, which would split Ir 5d.", "The remaining notes are on the crystal's structure and ground state.", "With spin–orbit coupling a gap in r²SCAN is usually too narrow, so it needn't be nearer the real one than the gap without.", "The magnetic orders were compared without spin–orbit coupling, which is strong on Ir, and can change which is lowest.", "r²SCAN can choose the wrong magnetic order, or give one to a crystal that really has none."], "caution": "The crystal's structure or ground state is in some doubt; see the notes after the results.", "structure": {"cell": {"a": 5.617, "b": 5.631, "c": 8.433, "alpha": 109.2, "beta": 101.54, "gamma": 102}, "sites": [["Na", "1a", 0, 0, 0], ["Na", "1f", 0.5, 0, 0.5], ["Na", "2i", 0.0853, 0.198, 0.7041], ["Na", "2i", 0.202, 0.4001, 0.4008], ["Na", "2i", 0.2918, 0.5827, 0.0967], ["Ir", "2i", 0.3971, 0.8013, 0.7979], ["O", "2i", 0.1001, 0.6275, 0.8439], ["O", "2i", 0.1891, 0.8169, 0.5956], ["O", "2i", 0.3028, 0.0198, 0.2422], ["O", "2i", 0.3856, 0.1572, 0.9626], ["O", "2i", 0.4412, 0.4705, 0.6823]], "relaxed_in": "r²SCAN", "starting_structure": "a guess, made by putting other elements into another crystal's structure, and relaxing or resizing it with learned potentials"}, "values": {"filled_shells": {"Ir 5d": {"electrons_per_atom": 6.1, "centre_eV": -4.83, "lower_mark_eV": -6.4, "upper_mark_eV": -0.3}, "O 2p": {"electrons_per_atom": 5.0, "centre_eV": -2.61, "lower_mark_eV": -5.7, "upper_mark_eV": -0.8}}, "shares_within_0.3_eV_of_the_valence_band_top_percent": {"O 2p": 63, "Ir 5d": 33, "the rest": 4}, "shares_within_0.3_eV_of_the_conduction_band_bottom_percent": {"Ir 5d": 48, "O 2p": 47, "the rest": 5}, "shares_of_the_highest_filled_state_percent": {"O 2p": 66, "Ir 5d": 32, "the rest": 3}, "shares_of_the_lowest_empty_state_percent": {"Ir 5d": 49, "O 2p": 45, "the rest": 6}}, "ground_state": {"method": "r²SCAN", "program": "our DFT code", "energy_above_hull_meV_per_atom": 0, "magnetic_order": "antiferromagnetic"}, "notes_on_the_results": {"notes": ["The remaining notes are on the crystal's structure and ground state.", "The ground state's band edges weren't searched for again with spin–orbit coupling, so its gap with that may be too wide.", "Without a U, the gap in r²SCAN of a compound with moments on an open d shell can be several times too narrow."]}, "run_times": {"this_property": ["Our DFT code, r²SCAN single point with density of states (40 atoms, 48 k-points, 504-point k-mesh for the density of states, spin-polarised): 3.8 min on 16 vCPUs (Intel Xeon)."]}}